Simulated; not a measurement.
{"series": "Local modes of v_O–H_i in monoclinic ZrO₂, by charge", "what_changes": "the charge", "about": "These values are gathered from the members' own records, and the series may have further members that aren't given here. A pair of members is compared in the methods that have both. The methods disagree on it if two put it in opposite orders, each by more than any stated margin, and it's otherwise too close to tell if one is within that margin. Signs are counted likewise. A percentage is null where the mean size is within the margin. Agreement between methods doesn't show that they're right.", "quantities": [{"quantity": "the harmonic wavenumber of the highest local vibrational mode of the defect's light atoms and their neighbours, in cm⁻¹", "methods_and_checks": ["Plane-wave PAW DFT in VASP, by finite displacements, in cells of 64 to 224 sites. Each method relaxes the defect itself, on one fixed lattice. A mode counts as local only outside the host's phonon bands, so a defect with none may still vibrate faster than one whose mode lies in a gap between them. Another method's value is for the mode that is highest in r²SCAN, though it may not be that method's own highest. It's r²SCAN's value times their ratio, which may be from a smaller cell or fewer k-points. A small v is a vacancy. For modes of H, r²SCAN passed a check against 43 measured lines, mostly stretches, in Si, Ge, III–V and II–VI compounds and oxides. Taking the anharmonic fundamental where one is given, it was 3.3% off on average and 12% at worst, and its changes between defects in one host were 15% off, with the right sign in all 61 that were over 3%. Ten of those stretches have only a harmonic value, which was 5% too high on average. With the same anharmonic shifts, HSE06 was about 4% off (mostly too high), PBEsol 6% (mostly too low) and RPBE 3%."], "members": [{"member": "-1", "note": "In r²SCAN it lies 79% above the host's phonon bands. The light atom with the largest share is H (98%), which is nearest to Zr at 1.99 Å and Zr at 2.14 Å. Its form may be metastable in r²SCAN.", "r²SCAN": 1447.0, "PBEsol": 1385.0}, {"member": "0", "note": "In r²SCAN it lies 72% above the host's phonon bands. The light atom with the largest share is H (99%), which is nearest to Zr at 2.11 Å and Zr at 2.12 Å. The H is substitutional.", "r²SCAN": 1385.0, "HSE06": 1386.0, "PBEsol": 1342.0, "RPBE": 1386.0}, {"member": "+1", "note": "In r²SCAN it lies 64% above the host's phonon bands. The light atom with the largest share is H (98%), which is nearest to Zr at 2.13 Å and Zr at 2.18 Å. The H is substitutional.", "r²SCAN": 1319.0, "HSE06": 1318.0, "PBEsol": 1281.0, "RPBE": 1319.0}], "agreement": {"margin": 10.0, "all methods": {"on_each_member's_sign": {"agree": 3, "disagree": 0}, "on_each_pair's_order": {"agree": 3, "disagree": 0}}, "PBEsol against r²SCAN": {"on_each_member's_sign": {"agree": 3, "disagree": 0}, "on_each_pair's_order": {"agree": 3, "disagree": 0}, "mean_difference": -47.7, "mean_absolute_difference_as_percent_of_the_mean_size": 3.4, "mean_absolute_difference_in_changes_between_members_as_percent_of_their_mean_size": 18.8}, "HSE06 against r²SCAN": {"on_each_member's_sign": {"agree": 2, "disagree": 0}, "on_each_pair's_order": {"agree": 1, "disagree": 0}, "mean_difference": 0.0, "mean_absolute_difference_as_percent_of_the_mean_size": 0.1, "mean_absolute_difference_in_changes_between_members_as_percent_of_their_mean_size": 3.0}, "RPBE against r²SCAN": {"on_each_member's_sign": {"agree": 2, "disagree": 0}, "on_each_pair's_order": {"agree": 1, "disagree": 0}, "mean_difference": 0.5, "mean_absolute_difference_as_percent_of_the_mean_size": 0.0, "mean_absolute_difference_in_changes_between_members_as_percent_of_their_mean_size": 1.5}}}]}